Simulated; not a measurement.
{"series": "Thermal ALD from Ir(C2H4)2(acac) and H2O", "what_changes": "the film or its face", "about": "These values are gathered from the members' own records, and the series may have further members that aren't given here. A pair of members is compared in the methods that have both. The methods disagree on it if two put it in opposite orders, each by more than any stated margin, and it's otherwise too close to tell if one is within that margin. Signs are counted likewise. A percentage is null where the mean size is within the margin. Agreement between methods doesn't show that they're right.", "quantities": [{"quantity": "the lowest temperature at which the film grows, limited or not, in K", "methods_and_checks": ["Our own mean-field simulations of thermal ALD on one face of the film, every 25 °C from 50 to 650 °C, with rate constants from plane-wave DFT: rev-vdW-DF2's structures and vibrations, and each functional's single points. Doses are 10 Pa of the precursor for 2 s and 100 Pa of each co-reactant for 10 s. optB88-vdW is close kin to rev-vdW-DF2, and RPBE has no dispersion, which can give a molecule a false barrier to landing. The model has only the film's own surface and buries free carbon only where a quantity says so, so it can miss the decomposition that ends a real window. It assumes that by-products never return, so that an uphill cycle can run, that a dose of Si or B limits itself, and that just one layer of a compound film can react in a cycle, and mixes freely. It also assumes that H and a co-reactant's own species don't crowd the precursor's, though in DFT's layers they do. Many windows rest on that, so a note gives rev-vdW-DF2's value with shared crowding where it differs. Each cycle has its own list of steps, whose choice can change a carbon-bearing precursor's growth hundreds of times, and decide whether there is any. A full layer can jam, since a step's products need their whole size in it, which can give a false lack of growth. Growth can be very sensitive to those sizes: making one residue 7% smaller cut one cycle's a hundredfold, and giving fragments that differ only in H their own sizes, in place of one, moved some onsets by over 200 K, in several functionals alike. Growth counts as the film's where it's near its composition, the precursor doesn't go on depositing with its residues, and no one foreign solid stays favoured, with over one atom a nm² of its foreign elements on the face, through all the doses (in unlimited growth, the precursor's) of the last cycle, or of most of the last ones where they swing. One usually is after some dose, so a real film may be impure. Growth doesn't count as self-limited where a longer dose of the precursor, or of a co-reactant with Al or Zn, was found to raise the deposit steeply, to several layers. All four functionals put every checked deposition from a halide, a carbonyl or RuO4 too far uphill, by about half of its enthalpy's mean size, so a lack of growth, or etching, may be false even where they agree. This model missed our pass mark against published processes (70% of each outcome right, and temperatures within 50 K, better than guessing their median and 75% in order). So did an earlier version, whose cases guided its changes. It ran at its own doses, on flat faces, and is fitted to no case, but wasn't built blind to any. Growth counted, self-limited or not, at any temperature that the paper tried, unless one foreign solid stayed favoured. The figures are rev-vdW-DF2's. Its new cases are too few for a pass. Of 6 processes that grew the metal, it grew it in 3, but all of those are just old cases with one more dose. In 6 that grew an oxide or a nitride, it grew no metal, but nothing else either. For 7 precursors, its temperatures of decomposition were a mean 219 K from the published ones (42% of the absolute temperature; +162 K with its sign), or 120 K (23%; +40 K) if their carbon can become graphite, against 85 K for guessing their median. Many of the published ones are only upper bounds, and one is disputed. On the old cases, which are no test of the changes, it grew the metal in 19 of the 24 that did (RPBE in 4, and rev-vdW-DF2 in 2 if every adsorbate crowds every other), and wrongly in 3 of the 11 that didn't. It was off by 78 K (16%; +58 K) in 18 lowest reported temperatures of growth, against 47 K for guessing, and by 267 K (50%; +255 K) in 8 of decomposition, or 126 K (24%; +37 K) with graphite, against 86 K. Temperatures outside 50 to 650 °C count as those ends, and without graphite 9 of the 15 precursors didn't decompose below 650 °C. Most of the processes that grew the metal burn the ligands of Ru, Rh or Ir, and none confirms the model's growth from a chloride, or of a silicide or an aluminide. The model also missed our pass mark on published processes for Co, Cu, Ni, Pt, W and four nitrides, with no silicide or aluminide among them. They were listed beforehand, but the model was then changed after runs on closely related cycles, and a few weren't calculated. In rev-vdW-DF2 it grew the metal in 13 of 15 that did (7 if every adsorbate crowds every other, and 4 in RPBE), though two of those were only a Cu precursor's own decomposition. The count stayed at 13 until more of nitrogen's steps were added, which made it 14, but that came after these results had been seen, so the gain is no test. It grew the metal in just 2 of 12 more that had been set aside as poorer tests. It grew a conducting nitride in 2 of 10 that did, and only from 450 °C. Of 28 that gave an oxide, another nitride or nothing, it wrongly grew the conductor in 11 (4 with that crowding), and nothing in 14. With O₂ or O₃ as the only co-reactant, all 12 processes of Co, Cu, Ni and W really gave oxides, but it gave the metal in 7. It was off by a mean 122 K (23% of the absolute temperature; +89 K with its sign) in 11 lowest reported temperatures of growth, most of all on the nitrides, against 79 K for guessing their median. In 11 temperatures of decomposition, many only bounds and none on Cu or Ni, it was off by 264 K (51%; +264 K), or 135 K (26%; +84 K) with graphite, against 66 K. Those figures count as 650 °C the 2 that didn't grow below that, and the 7 that didn't decompose (1 with graphite)."], "members": [{"member": "Ir(100)", "note": "With shared crowding, 923 K. At 300 °C rev-vdW-DF2 favours solid C after Ir(C2H4)2(acac), by 1.07 eV an atom. The model keeps such atoms on top, for another dose to remove, so a real film may be less pure, or that solid. As the precursor lands, a ligand already lets go of much of its hold on the metal, so its binding includes that, and its first barriers aren't those of the whole molecule. Whether a search finds such a form is partly chance, and can make similar precursors' binding differ by over 2 eV. The precursor's carbon has no sink in the model's main runs, so any that stays shuts the face, and limits the growth by assumption. A lack of deposition by the precursor alone, or a window's upper end, is therefore no sign that it's stable. In the other limit, if its carbon can also become graphite with no barrier, which may be too easy, the precursor alone first goes on depositing at 175 °C in rev-vdW-DF2. Only bare C atoms and chains become graphite, so any other fragments can jam the face, and delay that by over 100 K.", "rev-vdW-DF2": 448.0, "r²SCAN+rVV10": 448.0, "optB88-vdW": 473.0, "RPBE": 448.0}, {"member": "Ir(111)", "note": "None up to 923 K in RPBE. With shared crowding, none. The cycles already deposit from 423 K in rev-vdW-DF2 (solid C), 423 K in r²SCAN+rVV10 (solid C) and 423 K in optB88-vdW (solid C), and only the favouring of that solid keeps this from counting. How much of it would form wasn't calculated. At 325 °C rev-vdW-DF2 favours solid C after Ir(C2H4)2(acac), by 1.07 eV an atom. The model keeps such atoms on top, for another dose to remove, so a real film may be less pure, or that solid. The precursor's carbon has no sink in the model's main runs, so any that stays shuts the face, and limits the growth by assumption. A lack of deposition by the precursor alone, or a window's upper end, is therefore no sign that it's stable. In the other limit, if its carbon can also become graphite with no barrier, which may be too easy, the precursor alone first goes on depositing at 150 °C in rev-vdW-DF2. Only bare C atoms and chains become graphite, so any other fragments can jam the face, and delay that by over 100 K.", "rev-vdW-DF2": 498.0, "r²SCAN+rVV10": 498.0, "optB88-vdW": 498.0}, {"member": "Ir(211)", "note": "With shared crowding, 798 K. The cycles already deposit from 448 K in rev-vdW-DF2 (solid C), 473 K in r²SCAN+rVV10 (solid C) and 473 K in optB88-vdW (solid C), and only the favouring of that solid keeps this from counting. How much of it would form wasn't calculated. At 325 °C rev-vdW-DF2 favours solid C after Ir(C2H4)2(acac), by 1.05 eV an atom. The model keeps such atoms on top, for another dose to remove, so a real film may be less pure, or that solid. In the model all sites are alike, and each fragment and top has the best place that was found, so on this face every site can act as the step's edge, and the terraces have no paths of their own. The precursor's carbon has no sink in the model's main runs, so any that stays shuts the face, and limits the growth by assumption. A lack of deposition by the precursor alone, or a window's upper end, is therefore no sign that it's stable. In the other limit, if its carbon can also become graphite with no barrier, which may be too easy, the precursor alone first goes on depositing at 200 °C in rev-vdW-DF2. Only bare C atoms and chains become graphite, so any other fragments can jam the face, and delay that by over 100 K.", "rev-vdW-DF2": 498.0, "r²SCAN+rVV10": 523.0, "optB88-vdW": 498.0, "RPBE": 548.0}], "agreement": {"margin": 25.0, "all methods but RPBE": {"on_each_member's_sign": {"agree": 3, "disagree": 0}, "on_each_pair's_order": {"agree": 0, "disagree": 0, "too_close_to_tell": 3}}, "all methods": {"on_each_member's_sign": {"agree": 3, "disagree": 0}, "on_each_pair's_order": {"agree": 0, "disagree": 0, "too_close_to_tell": 3}}, "r²SCAN+rVV10 against rev-vdW-DF2": {"on_each_member's_sign": {"agree": 3, "disagree": 0}, "on_each_pair's_order": {"agree": 2, "disagree": 0, "too_close_to_tell": 1}, "mean_difference": 8.33, "mean_absolute_difference_as_percent_of_the_mean_size": 1.7, "mean_absolute_difference_in_changes_between_members_as_percent_of_their_mean_size": 50.0}, "optB88-vdW against rev-vdW-DF2": {"on_each_member's_sign": {"agree": 3, "disagree": 0}, "on_each_pair's_order": {"agree": 0, "disagree": 0, "too_close_to_tell": 3}, "mean_difference": 8.33, "mean_absolute_difference_as_percent_of_the_mean_size": 1.7, "mean_absolute_difference_in_changes_between_members_as_percent_of_their_mean_size": 50.0}, "RPBE against rev-vdW-DF2": {"on_each_member's_sign": {"agree": 2, "disagree": 0}, "on_each_pair's_order": {"agree": 1, "disagree": 0}, "mean_difference": 25.0, "mean_absolute_difference_as_percent_of_the_mean_size": 5.3, "mean_absolute_difference_in_changes_between_members_as_percent_of_their_mean_size": 100.0}}}, {"quantity": "the lowest temperature at which one dose of the precursor by itself leaves a C atom a nm² in broken ligands, in K", "methods_and_checks": ["Our own mean-field simulations of thermal ALD on one face of the film, every 25 °C from 50 to 650 °C, with rate constants from plane-wave DFT: rev-vdW-DF2's structures and vibrations, and each functional's single points. Doses are 10 Pa of the precursor for 2 s and 100 Pa of each co-reactant for 10 s. optB88-vdW is close kin to rev-vdW-DF2, and RPBE has no dispersion, which can give a molecule a false barrier to landing. The model has only the film's own surface and buries free carbon only where a quantity says so, so it can miss the decomposition that ends a real window. It assumes that by-products never return, so that an uphill cycle can run, that a dose of Si or B limits itself, and that just one layer of a compound film can react in a cycle, and mixes freely. It also assumes that H and a co-reactant's own species don't crowd the precursor's, though in DFT's layers they do. Many windows rest on that, so a note gives rev-vdW-DF2's value with shared crowding where it differs. Each cycle has its own list of steps, whose choice can change a carbon-bearing precursor's growth hundreds of times, and decide whether there is any. A full layer can jam, since a step's products need their whole size in it, which can give a false lack of growth. Growth can be very sensitive to those sizes: making one residue 7% smaller cut one cycle's a hundredfold, and giving fragments that differ only in H their own sizes, in place of one, moved some onsets by over 200 K, in several functionals alike. Growth counts as the film's where it's near its composition, the precursor doesn't go on depositing with its residues, and no one foreign solid stays favoured, with over one atom a nm² of its foreign elements on the face, through all the doses (in unlimited growth, the precursor's) of the last cycle, or of most of the last ones where they swing. One usually is after some dose, so a real film may be impure. Growth doesn't count as self-limited where a longer dose of the precursor, or of a co-reactant with Al or Zn, was found to raise the deposit steeply, to several layers. All four functionals put every checked deposition from a halide, a carbonyl or RuO4 too far uphill, by about half of its enthalpy's mean size, so a lack of growth, or etching, may be false even where they agree. This model missed our pass mark against published processes (70% of each outcome right, and temperatures within 50 K, better than guessing their median and 75% in order). So did an earlier version, whose cases guided its changes. It ran at its own doses, on flat faces, and is fitted to no case, but wasn't built blind to any. Growth counted, self-limited or not, at any temperature that the paper tried, unless one foreign solid stayed favoured. The figures are rev-vdW-DF2's. Its new cases are too few for a pass. Of 6 processes that grew the metal, it grew it in 3, but all of those are just old cases with one more dose. In 6 that grew an oxide or a nitride, it grew no metal, but nothing else either. For 7 precursors, its temperatures of decomposition were a mean 219 K from the published ones (42% of the absolute temperature; +162 K with its sign), or 120 K (23%; +40 K) if their carbon can become graphite, against 85 K for guessing their median. Many of the published ones are only upper bounds, and one is disputed. On the old cases, which are no test of the changes, it grew the metal in 19 of the 24 that did (RPBE in 4, and rev-vdW-DF2 in 2 if every adsorbate crowds every other), and wrongly in 3 of the 11 that didn't. It was off by 78 K (16%; +58 K) in 18 lowest reported temperatures of growth, against 47 K for guessing, and by 267 K (50%; +255 K) in 8 of decomposition, or 126 K (24%; +37 K) with graphite, against 86 K. Temperatures outside 50 to 650 °C count as those ends, and without graphite 9 of the 15 precursors didn't decompose below 650 °C. Most of the processes that grew the metal burn the ligands of Ru, Rh or Ir, and none confirms the model's growth from a chloride, or of a silicide or an aluminide. The model also missed our pass mark on published processes for Co, Cu, Ni, Pt, W and four nitrides, with no silicide or aluminide among them. They were listed beforehand, but the model was then changed after runs on closely related cycles, and a few weren't calculated. In rev-vdW-DF2 it grew the metal in 13 of 15 that did (7 if every adsorbate crowds every other, and 4 in RPBE), though two of those were only a Cu precursor's own decomposition. The count stayed at 13 until more of nitrogen's steps were added, which made it 14, but that came after these results had been seen, so the gain is no test. It grew the metal in just 2 of 12 more that had been set aside as poorer tests. It grew a conducting nitride in 2 of 10 that did, and only from 450 °C. Of 28 that gave an oxide, another nitride or nothing, it wrongly grew the conductor in 11 (4 with that crowding), and nothing in 14. With O₂ or O₃ as the only co-reactant, all 12 processes of Co, Cu, Ni and W really gave oxides, but it gave the metal in 7. It was off by a mean 122 K (23% of the absolute temperature; +89 K with its sign) in 11 lowest reported temperatures of growth, most of all on the nitrides, against 79 K for guessing their median. In 11 temperatures of decomposition, many only bounds and none on Cu or Ni, it was off by 264 K (51%; +264 K), or 135 K (26%; +84 K) with graphite, against 66 K. Those figures count as 650 °C the 2 that didn't grow below that, and the 7 that didn't decompose (1 with graphite)."], "members": [{"member": "Ir(100)", "note": "Perhaps lower in rev-vdW-DF2, r²SCAN+rVV10, optB88-vdW and RPBE. As the precursor lands, a ligand already lets go of much of its hold on the metal, so its binding includes that, and its first barriers aren't those of the whole molecule. Whether a search finds such a form is partly chance, and can make similar precursors' binding differ by over 2 eV. The precursor's carbon has no sink in the model's main runs, so any that stays shuts the face, and limits the growth by assumption. A lack of deposition by the precursor alone, or a window's upper end, is therefore no sign that it's stable. In the other limit, if its carbon can also become graphite with no barrier, which may be too easy, the precursor alone first goes on depositing at 175 °C in rev-vdW-DF2. Only bare C atoms and chains become graphite, so any other fragments can jam the face, and delay that by over 100 K.", "rev-vdW-DF2": 323.0, "r²SCAN+rVV10": 323.0, "optB88-vdW": 323.0, "RPBE": 323.0}, {"member": "Ir(111)", "note": "None up to 923 K in RPBE. Perhaps lower in rev-vdW-DF2, r²SCAN+rVV10 and optB88-vdW. The precursor's carbon has no sink in the model's main runs, so any that stays shuts the face, and limits the growth by assumption. A lack of deposition by the precursor alone, or a window's upper end, is therefore no sign that it's stable. In the other limit, if its carbon can also become graphite with no barrier, which may be too easy, the precursor alone first goes on depositing at 150 °C in rev-vdW-DF2. Only bare C atoms and chains become graphite, so any other fragments can jam the face, and delay that by over 100 K.", "rev-vdW-DF2": 323.0, "r²SCAN+rVV10": 323.0, "optB88-vdW": 323.0}, {"member": "Ir(211)", "note": "Perhaps lower in rev-vdW-DF2, r²SCAN+rVV10, optB88-vdW and RPBE. In the model all sites are alike, and each fragment and top has the best place that was found, so on this face every site can act as the step's edge, and the terraces have no paths of their own. The precursor's carbon has no sink in the model's main runs, so any that stays shuts the face, and limits the growth by assumption. A lack of deposition by the precursor alone, or a window's upper end, is therefore no sign that it's stable. In the other limit, if its carbon can also become graphite with no barrier, which may be too easy, the precursor alone first goes on depositing at 200 °C in rev-vdW-DF2. Only bare C atoms and chains become graphite, so any other fragments can jam the face, and delay that by over 100 K.", "rev-vdW-DF2": 323.0, "r²SCAN+rVV10": 323.0, "optB88-vdW": 323.0, "RPBE": 323.0}], "agreement": {"margin": 25.0, "all methods but RPBE": {"on_each_member's_sign": {"agree": 3, "disagree": 0}, "on_each_pair's_order": {"agree": 0, "disagree": 0, "too_close_to_tell": 3}}, "all methods": {"on_each_member's_sign": {"agree": 3, "disagree": 0}, "on_each_pair's_order": {"agree": 0, "disagree": 0, "too_close_to_tell": 3}}, "r²SCAN+rVV10 against rev-vdW-DF2": {"on_each_member's_sign": {"agree": 3, "disagree": 0}, "on_each_pair's_order": {"agree": 0, "disagree": 0, "too_close_to_tell": 3}, "mean_difference": 0.0, "mean_absolute_difference_as_percent_of_the_mean_size": 0.0, "mean_absolute_difference_in_changes_between_members_as_percent_of_their_mean_size": null}, "optB88-vdW against rev-vdW-DF2": {"on_each_member's_sign": {"agree": 3, "disagree": 0}, "on_each_pair's_order": {"agree": 0, "disagree": 0, "too_close_to_tell": 3}, "mean_difference": 0.0, "mean_absolute_difference_as_percent_of_the_mean_size": 0.0, "mean_absolute_difference_in_changes_between_members_as_percent_of_their_mean_size": null}, "RPBE against rev-vdW-DF2": {"on_each_member's_sign": {"agree": 2, "disagree": 0}, "on_each_pair's_order": {"agree": 0, "disagree": 0, "too_close_to_tell": 1}, "mean_difference": 0.0, "mean_absolute_difference_as_percent_of_the_mean_size": 0.0, "mean_absolute_difference_in_changes_between_members_as_percent_of_their_mean_size": null}}}, {"quantity": "the lowest temperature at which the precursor by itself goes on depositing if its carbon can also become graphite with no barrier, in K", "methods_and_checks": ["Our own mean-field simulations of thermal ALD on one face of the film, every 25 °C from 50 to 650 °C, with rate constants from plane-wave DFT: rev-vdW-DF2's structures and vibrations, and each functional's single points. Doses are 10 Pa of the precursor for 2 s and 100 Pa of each co-reactant for 10 s. optB88-vdW is close kin to rev-vdW-DF2, and RPBE has no dispersion, which can give a molecule a false barrier to landing. The model has only the film's own surface and buries free carbon only where a quantity says so, so it can miss the decomposition that ends a real window. It assumes that by-products never return, so that an uphill cycle can run, that a dose of Si or B limits itself, and that just one layer of a compound film can react in a cycle, and mixes freely. It also assumes that H and a co-reactant's own species don't crowd the precursor's, though in DFT's layers they do. Many windows rest on that, so a note gives rev-vdW-DF2's value with shared crowding where it differs. Each cycle has its own list of steps, whose choice can change a carbon-bearing precursor's growth hundreds of times, and decide whether there is any. A full layer can jam, since a step's products need their whole size in it, which can give a false lack of growth. Growth can be very sensitive to those sizes: making one residue 7% smaller cut one cycle's a hundredfold, and giving fragments that differ only in H their own sizes, in place of one, moved some onsets by over 200 K, in several functionals alike. Growth counts as the film's where it's near its composition, the precursor doesn't go on depositing with its residues, and no one foreign solid stays favoured, with over one atom a nm² of its foreign elements on the face, through all the doses (in unlimited growth, the precursor's) of the last cycle, or of most of the last ones where they swing. One usually is after some dose, so a real film may be impure. Growth doesn't count as self-limited where a longer dose of the precursor, or of a co-reactant with Al or Zn, was found to raise the deposit steeply, to several layers. All four functionals put every checked deposition from a halide, a carbonyl or RuO4 too far uphill, by about half of its enthalpy's mean size, so a lack of growth, or etching, may be false even where they agree. This model missed our pass mark against published processes (70% of each outcome right, and temperatures within 50 K, better than guessing their median and 75% in order). So did an earlier version, whose cases guided its changes. It ran at its own doses, on flat faces, and is fitted to no case, but wasn't built blind to any. Growth counted, self-limited or not, at any temperature that the paper tried, unless one foreign solid stayed favoured. The figures are rev-vdW-DF2's. Its new cases are too few for a pass. Of 6 processes that grew the metal, it grew it in 3, but all of those are just old cases with one more dose. In 6 that grew an oxide or a nitride, it grew no metal, but nothing else either. For 7 precursors, its temperatures of decomposition were a mean 219 K from the published ones (42% of the absolute temperature; +162 K with its sign), or 120 K (23%; +40 K) if their carbon can become graphite, against 85 K for guessing their median. Many of the published ones are only upper bounds, and one is disputed. On the old cases, which are no test of the changes, it grew the metal in 19 of the 24 that did (RPBE in 4, and rev-vdW-DF2 in 2 if every adsorbate crowds every other), and wrongly in 3 of the 11 that didn't. It was off by 78 K (16%; +58 K) in 18 lowest reported temperatures of growth, against 47 K for guessing, and by 267 K (50%; +255 K) in 8 of decomposition, or 126 K (24%; +37 K) with graphite, against 86 K. Temperatures outside 50 to 650 °C count as those ends, and without graphite 9 of the 15 precursors didn't decompose below 650 °C. Most of the processes that grew the metal burn the ligands of Ru, Rh or Ir, and none confirms the model's growth from a chloride, or of a silicide or an aluminide. The model also missed our pass mark on published processes for Co, Cu, Ni, Pt, W and four nitrides, with no silicide or aluminide among them. They were listed beforehand, but the model was then changed after runs on closely related cycles, and a few weren't calculated. In rev-vdW-DF2 it grew the metal in 13 of 15 that did (7 if every adsorbate crowds every other, and 4 in RPBE), though two of those were only a Cu precursor's own decomposition. The count stayed at 13 until more of nitrogen's steps were added, which made it 14, but that came after these results had been seen, so the gain is no test. It grew the metal in just 2 of 12 more that had been set aside as poorer tests. It grew a conducting nitride in 2 of 10 that did, and only from 450 °C. Of 28 that gave an oxide, another nitride or nothing, it wrongly grew the conductor in 11 (4 with that crowding), and nothing in 14. With O₂ or O₃ as the only co-reactant, all 12 processes of Co, Cu, Ni and W really gave oxides, but it gave the metal in 7. It was off by a mean 122 K (23% of the absolute temperature; +89 K with its sign) in 11 lowest reported temperatures of growth, most of all on the nitrides, against 79 K for guessing their median. In 11 temperatures of decomposition, many only bounds and none on Cu or Ni, it was off by 264 K (51%; +264 K), or 135 K (26%; +84 K) with graphite, against 66 K. Those figures count as 650 °C the 2 that didn't grow below that, and the 7 that didn't decompose (1 with graphite)."], "members": [{"member": "Ir(100)", "note": "No temperature can be given in RPBE. With shared crowding, 473 K. As the precursor lands, a ligand already lets go of much of its hold on the metal, so its binding includes that, and its first barriers aren't those of the whole molecule. Whether a search finds such a form is partly chance, and can make similar precursors' binding differ by over 2 eV. The precursor's carbon has no sink in the model's main runs, so any that stays shuts the face, and limits the growth by assumption. A lack of deposition by the precursor alone, or a window's upper end, is therefore no sign that it's stable. In the other limit, if its carbon can also become graphite with no barrier, which may be too easy, the precursor alone first goes on depositing at 175 °C in rev-vdW-DF2. Only bare C atoms and chains become graphite, so any other fragments can jam the face, and delay that by over 100 K.", "rev-vdW-DF2": 448.0, "r²SCAN+rVV10": 448.0, "optB88-vdW": 448.0}, {"member": "Ir(111)", "note": "No temperature can be given in RPBE. With shared crowding, 448 K. The precursor's carbon has no sink in the model's main runs, so any that stays shuts the face, and limits the growth by assumption. A lack of deposition by the precursor alone, or a window's upper end, is therefore no sign that it's stable. In the other limit, if its carbon can also become graphite with no barrier, which may be too easy, the precursor alone first goes on depositing at 150 °C in rev-vdW-DF2. Only bare C atoms and chains become graphite, so any other fragments can jam the face, and delay that by over 100 K.", "rev-vdW-DF2": 423.0, "r²SCAN+rVV10": 473.0, "optB88-vdW": 423.0}, {"member": "Ir(211)", "note": "In the model all sites are alike, and each fragment and top has the best place that was found, so on this face every site can act as the step's edge, and the terraces have no paths of their own. The precursor's carbon has no sink in the model's main runs, so any that stays shuts the face, and limits the growth by assumption. A lack of deposition by the precursor alone, or a window's upper end, is therefore no sign that it's stable. In the other limit, if its carbon can also become graphite with no barrier, which may be too easy, the precursor alone first goes on depositing at 200 °C in rev-vdW-DF2. Only bare C atoms and chains become graphite, so any other fragments can jam the face, and delay that by over 100 K.", "rev-vdW-DF2": 473.0, "r²SCAN+rVV10": 498.0, "optB88-vdW": 498.0, "RPBE": 573.0}], "agreement": {"margin": 25.0, "all methods but RPBE": {"on_each_member's_sign": {"agree": 3, "disagree": 0}, "on_each_pair's_order": {"agree": 0, "disagree": 0, "too_close_to_tell": 3}}, "all methods": {"on_each_member's_sign": {"agree": 3, "disagree": 0}, "on_each_pair's_order": {"agree": 0, "disagree": 0, "too_close_to_tell": 3}}, "r²SCAN+rVV10 against rev-vdW-DF2": {"on_each_member's_sign": {"agree": 3, "disagree": 0}, "on_each_pair's_order": {"agree": 0, "disagree": 0, "too_close_to_tell": 3}, "mean_difference": 25.0, "mean_absolute_difference_as_percent_of_the_mean_size": 5.6, "mean_absolute_difference_in_changes_between_members_as_percent_of_their_mean_size": 100.0}, "optB88-vdW against rev-vdW-DF2": {"on_each_member's_sign": {"agree": 3, "disagree": 0}, "on_each_pair's_order": {"agree": 1, "disagree": 0, "too_close_to_tell": 2}, "mean_difference": 8.33, "mean_absolute_difference_as_percent_of_the_mean_size": 1.9, "mean_absolute_difference_in_changes_between_members_as_percent_of_their_mean_size": 50.0}}}, {"quantity": "the width of the film's window of self-limited growth up to 400 °C, in K (25 for each temperature in it)", "methods_and_checks": ["Our own mean-field simulations of thermal ALD on one face of the film, every 25 °C from 50 to 650 °C, with rate constants from plane-wave DFT: rev-vdW-DF2's structures and vibrations, and each functional's single points. Doses are 10 Pa of the precursor for 2 s and 100 Pa of each co-reactant for 10 s. optB88-vdW is close kin to rev-vdW-DF2, and RPBE has no dispersion, which can give a molecule a false barrier to landing. The model has only the film's own surface and buries free carbon only where a quantity says so, so it can miss the decomposition that ends a real window. It assumes that by-products never return, so that an uphill cycle can run, that a dose of Si or B limits itself, and that just one layer of a compound film can react in a cycle, and mixes freely. It also assumes that H and a co-reactant's own species don't crowd the precursor's, though in DFT's layers they do. Many windows rest on that, so a note gives rev-vdW-DF2's value with shared crowding where it differs. Each cycle has its own list of steps, whose choice can change a carbon-bearing precursor's growth hundreds of times, and decide whether there is any. A full layer can jam, since a step's products need their whole size in it, which can give a false lack of growth. Growth can be very sensitive to those sizes: making one residue 7% smaller cut one cycle's a hundredfold, and giving fragments that differ only in H their own sizes, in place of one, moved some onsets by over 200 K, in several functionals alike. Growth counts as the film's where it's near its composition, the precursor doesn't go on depositing with its residues, and no one foreign solid stays favoured, with over one atom a nm² of its foreign elements on the face, through all the doses (in unlimited growth, the precursor's) of the last cycle, or of most of the last ones where they swing. One usually is after some dose, so a real film may be impure. Growth doesn't count as self-limited where a longer dose of the precursor, or of a co-reactant with Al or Zn, was found to raise the deposit steeply, to several layers. All four functionals put every checked deposition from a halide, a carbonyl or RuO4 too far uphill, by about half of its enthalpy's mean size, so a lack of growth, or etching, may be false even where they agree. This model missed our pass mark against published processes (70% of each outcome right, and temperatures within 50 K, better than guessing their median and 75% in order). So did an earlier version, whose cases guided its changes. It ran at its own doses, on flat faces, and is fitted to no case, but wasn't built blind to any. Growth counted, self-limited or not, at any temperature that the paper tried, unless one foreign solid stayed favoured. The figures are rev-vdW-DF2's. Its new cases are too few for a pass. Of 6 processes that grew the metal, it grew it in 3, but all of those are just old cases with one more dose. In 6 that grew an oxide or a nitride, it grew no metal, but nothing else either. For 7 precursors, its temperatures of decomposition were a mean 219 K from the published ones (42% of the absolute temperature; +162 K with its sign), or 120 K (23%; +40 K) if their carbon can become graphite, against 85 K for guessing their median. Many of the published ones are only upper bounds, and one is disputed. On the old cases, which are no test of the changes, it grew the metal in 19 of the 24 that did (RPBE in 4, and rev-vdW-DF2 in 2 if every adsorbate crowds every other), and wrongly in 3 of the 11 that didn't. It was off by 78 K (16%; +58 K) in 18 lowest reported temperatures of growth, against 47 K for guessing, and by 267 K (50%; +255 K) in 8 of decomposition, or 126 K (24%; +37 K) with graphite, against 86 K. Temperatures outside 50 to 650 °C count as those ends, and without graphite 9 of the 15 precursors didn't decompose below 650 °C. Most of the processes that grew the metal burn the ligands of Ru, Rh or Ir, and none confirms the model's growth from a chloride, or of a silicide or an aluminide. The model also missed our pass mark on published processes for Co, Cu, Ni, Pt, W and four nitrides, with no silicide or aluminide among them. They were listed beforehand, but the model was then changed after runs on closely related cycles, and a few weren't calculated. In rev-vdW-DF2 it grew the metal in 13 of 15 that did (7 if every adsorbate crowds every other, and 4 in RPBE), though two of those were only a Cu precursor's own decomposition. The count stayed at 13 until more of nitrogen's steps were added, which made it 14, but that came after these results had been seen, so the gain is no test. It grew the metal in just 2 of 12 more that had been set aside as poorer tests. It grew a conducting nitride in 2 of 10 that did, and only from 450 °C. Of 28 that gave an oxide, another nitride or nothing, it wrongly grew the conductor in 11 (4 with that crowding), and nothing in 14. With O₂ or O₃ as the only co-reactant, all 12 processes of Co, Cu, Ni and W really gave oxides, but it gave the metal in 7. It was off by a mean 122 K (23% of the absolute temperature; +89 K with its sign) in 11 lowest reported temperatures of growth, most of all on the nitrides, against 79 K for guessing their median. In 11 temperatures of decomposition, many only bounds and none on Cu or Ni, it was off by 264 K (51%; +264 K), or 135 K (26%; +84 K) with graphite, against 66 K. Those figures count as 650 °C the 2 that didn't grow below that, and the 7 that didn't decompose (1 with graphite)."], "members": [{"member": "Ir(100)", "note": "With shared crowding, 0 K. The precursor's own deposition leaves 0 K of rev-vdW-DF2's window if its carbon can also become graphite with no barrier. At 300 °C rev-vdW-DF2 favours solid C after Ir(C2H4)2(acac), by 1.07 eV an atom. The model keeps such atoms on top, for another dose to remove, so a real film may be less pure, or that solid. As the precursor lands, a ligand already lets go of much of its hold on the metal, so its binding includes that, and its first barriers aren't those of the whole molecule. Whether a search finds such a form is partly chance, and can make similar precursors' binding differ by over 2 eV. The precursor's carbon has no sink in the model's main runs, so any that stays shuts the face, and limits the growth by assumption. A lack of deposition by the precursor alone, or a window's upper end, is therefore no sign that it's stable. In the other limit, if its carbon can also become graphite with no barrier, which may be too easy, the precursor alone first goes on depositing at 175 °C in rev-vdW-DF2. Only bare C atoms and chains become graphite, so any other fragments can jam the face, and delay that by over 100 K.", "rev-vdW-DF2": 250.0, "r²SCAN+rVV10": 250.0, "optB88-vdW": 225.0, "RPBE": 250.0}, {"member": "Ir(111)", "note": "With shared crowding, 0 K. The precursor's own deposition leaves 0 K of rev-vdW-DF2's window if its carbon can also become graphite with no barrier. At 325 °C rev-vdW-DF2 favours solid C after Ir(C2H4)2(acac), by 1.07 eV an atom. The model keeps such atoms on top, for another dose to remove, so a real film may be less pure, or that solid. The precursor's carbon has no sink in the model's main runs, so any that stays shuts the face, and limits the growth by assumption. A lack of deposition by the precursor alone, or a window's upper end, is therefore no sign that it's stable. In the other limit, if its carbon can also become graphite with no barrier, which may be too easy, the precursor alone first goes on depositing at 150 °C in rev-vdW-DF2. Only bare C atoms and chains become graphite, so any other fragments can jam the face, and delay that by over 100 K.", "rev-vdW-DF2": 200.0, "r²SCAN+rVV10": 200.0, "optB88-vdW": 150.0, "RPBE": 0.0}, {"member": "Ir(211)", "note": "With shared crowding, 0 K. The precursor's own deposition leaves 0 K of rev-vdW-DF2's window if its carbon can also become graphite with no barrier. At 325 °C rev-vdW-DF2 favours solid C after Ir(C2H4)2(acac), by 1.05 eV an atom. The model keeps such atoms on top, for another dose to remove, so a real film may be less pure, or that solid. In the model all sites are alike, and each fragment and top has the best place that was found, so on this face every site can act as the step's edge, and the terraces have no paths of their own. The precursor's carbon has no sink in the model's main runs, so any that stays shuts the face, and limits the growth by assumption. A lack of deposition by the precursor alone, or a window's upper end, is therefore no sign that it's stable. In the other limit, if its carbon can also become graphite with no barrier, which may be too easy, the precursor alone first goes on depositing at 200 °C in rev-vdW-DF2. Only bare C atoms and chains become graphite, so any other fragments can jam the face, and delay that by over 100 K.", "rev-vdW-DF2": 200.0, "r²SCAN+rVV10": 175.0, "optB88-vdW": 200.0, "RPBE": 150.0}], "agreement": {"margin": 25.0, "all methods but RPBE": {"on_each_member's_sign": {"agree": 3, "disagree": 0}, "on_each_pair's_order": {"agree": 1, "disagree": 0, "too_close_to_tell": 2}}, "all methods": {"on_each_member's_sign": {"agree": 2, "disagree": 0, "too_close_to_tell": 1}, "on_each_pair's_order": {"agree": 1, "disagree": 0, "too_close_to_tell": 2}}, "r²SCAN+rVV10 against rev-vdW-DF2": {"on_each_member's_sign": {"agree": 3, "disagree": 0}, "on_each_pair's_order": {"agree": 2, "disagree": 0, "too_close_to_tell": 1}, "mean_difference": -8.33, "mean_absolute_difference_as_percent_of_the_mean_size": 3.8, "mean_absolute_difference_in_changes_between_members_as_percent_of_their_mean_size": 50.0}, "optB88-vdW against rev-vdW-DF2": {"on_each_member's_sign": {"agree": 3, "disagree": 0}, "on_each_pair's_order": {"agree": 1, "disagree": 0, "too_close_to_tell": 2}, "mean_difference": -25.0, "mean_absolute_difference_as_percent_of_the_mean_size": 11.5, "mean_absolute_difference_in_changes_between_members_as_percent_of_their_mean_size": 100.0}, "RPBE against rev-vdW-DF2": {"on_each_member's_sign": {"agree": 2, "disagree": 0, "too_close_to_tell": 1}, "on_each_pair's_order": {"agree": 2, "disagree": 0, "too_close_to_tell": 1}, "mean_difference": -83.3, "mean_absolute_difference_as_percent_of_the_mean_size": 38.5, "mean_absolute_difference_in_changes_between_members_as_percent_of_their_mean_size": 400.0}}}]}